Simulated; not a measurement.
{"property": "segregation of a dopant, solute or vacancy to a planar fault", "host": "Rh", "host_structure": "fcc", "fault": "coherent twin boundary on (1 1 1)", "guest": "interstitial H", "series": ["Interstitials at the coherent twin boundary on (1 1 1) in fcc Rh"], "definition": "A segregation energy is that of the cell with the guest at a site, less that with it at the reference, 7.7 Å from the fault's middle. A negative one means that the fault binds the guest.", "method": "r²SCAN, with plane waves and PAW, in a fixed periodic cell of 192 sites, in which the faults lie 18 Å apart and the guest 9.3 Å from its images. The learned potential PET-MAD, which knows no charge, relaxed 11 starts, in the empty spheres near the fault and far from it. r²SCAN relaxed every atom from 6 starts, among them the potential's lowest forms, keeping each start's symmetry. The plane waves faded out smoothly about a cutoff of 510 eV, with Gaussian smearing of 0.2 eV, and energies are taken to zero width. It was relaxed on 4×4×1 k-points, and its energy is on 7×7×2. The DFT code's search for lower electronic states ran on each final structure, on the coarser mesh, and included magnetic ones. PBEsol and RPBE repeated the main sites as single points on r²SCAN's structures, at 480 and 480 eV. The structures were scaled by 0.995 for PBEsol and 1.014 for RPBE, which brings the pure host to that functional's own volume. There is no spin–orbit coupling, and no vibration or temperature. Neighbours are listed out to 3.28 Å, or to 1.22 times the nearest one's distance if that is more.", "known_errors": "These segregation energies haven't been checked against measurements. Wider or longer cells, or denser k-meshes, moved the energies of ten substitutional solutes in nonmagnetic elemental metals by 0.005 eV (5%) on average, and at most by 0.02. Larger cells weren't tried in compounds. A search with three times the starts and no symmetry changed one of 13 cases drawn at random, none of them an interstitial, by over 0.01 eV. That was Ni in TiN, by 0.06, which can leave its site in several directions. A metal's expansion is an estimate, corrected by the finer mesh's stress and a guessed stiffness, and can differ by 0.05 Å from its relaxed structure's.", "segregation_energy_on_the_lowest_site_found_in_the_fault's_own_layers_eV": {"r2SCAN": 0.005, "PBEsol": 0.016, "RPBE": 0.012}, "agreement": "A method is within 0.01 of zero, so the sign is unsure. They span 0.011, or 100% of their mean size.", "sites": [{"height_ang": -1.1, "segregation_energy_eV": {"r2SCAN": 0.005, "PBEsol": 0.016, "RPBE": 0.012}, "r2SCAN": {"neighbours_ang": "6 Rh at 1.941", "bader_charge_e": -0.12, "segregation_on_the_coarser_mesh_eV": 0.007}}, {"height_ang": -1.64, "segregation_energy_eV": {"r2SCAN": 0.24}, "r2SCAN": {"neighbours_ang": "4 Rh at 1.743, 9 Rh at 3.158, 3 Rh at 3.171", "bader_charge_e": -0.18, "segregation_on_the_coarser_mesh_eV": 0.241}}, {"height_ang": -2.74, "segregation_energy_eV": {"r2SCAN": 0.259}, "r2SCAN": {"neighbours_ang": "4 Rh at 1.740, 3 Rh at 3.155, 6 Rh at 3.161, 3 Rh at 3.167", "bader_charge_e": -0.18, "segregation_on_the_coarser_mesh_eV": 0.258}}, {"height_ang": -3.29, "segregation_energy_eV": {"r2SCAN": 0.02}, "r2SCAN": {"neighbours_ang": "6 Rh at 1.938", "bader_charge_e": -0.1, "segregation_on_the_coarser_mesh_eV": 0.019}}, {"height_ang": -6.03, "segregation_energy_eV": {"r2SCAN": 0.237}, "r2SCAN": {"neighbours_ang": "4 Rh at 1.742, 9 Rh at 3.160, 3 Rh at 3.169", "bader_charge_e": -0.18, "segregation_on_the_coarser_mesh_eV": 0.237}}, {"height_ang": -7.68, "role": "the reference", "stands_at_eV": 0.0, "r2SCAN": {"neighbours_ang": "6 Rh at 1.939", "bader_charge_e": -0.1}}], "relaxation_volume_at_the_reference_from_the_cell's_pressure_r2SCAN_ang3": 2.5, "clean_fault_r2SCAN": {"energy_mJ_per_m2": 118, "expansion_along_the_normal_ang": 0.0, "volume_for_each_site_ang3": 13.73}, "perfect_crystal_r2SCAN": {"space_group": "Fm-3m (225)", "unstrained_cell_to_which_the_indices_refer": {"a_ang": 3.801, "b_ang": 3.801, "c_ang": 3.801, "alpha": 90.0, "beta": 90.0, "gamma": 90.0}, "bulk_modulus_at_fixed_shape_and_sites_GPa": 281}, "structures_r2SCAN": {"about": "The atoms are those nearest the guest, in Å from it, with z along the fault's normal.", "cell_ang": [[8.063, -4.655, 0.0], [0.0, 9.311, 0.0], [0.0, 0.0, 35.118]], "at_a_height_of_-1.1_ang": ["H 0.000 0.000 0.000", "Rh 1.370 0.791 1.121", "Rh 0.000 -1.582 1.121", "Rh -1.370 0.791 1.121", "Rh -1.370 -0.791 -1.128", "Rh 0.000 1.582 -1.128", "Rh 1.370 -0.791 -1.128", "Rh -2.697 -1.557 1.102", "Rh 2.697 -1.557 1.102", "Rh 0.000 3.114 1.102", "Rh 2.698 1.558 -1.110", "Rh 0.000 -3.116 -1.110", "Rh -2.698 1.558 -1.110", "Rh 0.000 0.000 -3.310", "Rh -1.346 -0.777 3.309", "Rh 0.000 1.554 3.309", "Rh 1.346 -0.777 3.309", "Rh 1.346 -3.881 1.099", "Rh -2.688 3.106 1.099", "Rh -1.347 3.881 -1.107", "Rh 2.687 -3.107 -1.107", "Rh 1.347 2.328 -3.299", "Rh 2.690 0.002 -3.299", "Rh -1.343 -2.330 -3.299", "Rh 1.343 -2.330 -3.299", "Rh -2.690 0.002 -3.299", "Rh -1.347 2.328 -3.299", "Rh 2.691 1.553 3.309", "Rh 0.000 -3.107 3.309", "Rh -2.691 1.553 3.309"], "at_the_reference": ["H 0.000 0.000 0.000", "Rh -1.370 -0.791 -1.121", "Rh 1.370 0.791 1.120", "Rh 0.000 1.582 -1.121", "Rh 1.370 -0.791 -1.121", "Rh 0.000 -1.582 1.120", "Rh -1.370 0.791 1.120", "Rh 2.698 1.558 -1.105", "Rh -2.698 -1.558 1.104", "Rh 0.000 -3.116 -1.105", "Rh 2.698 -1.558 1.104", "Rh -2.698 1.558 -1.105", "Rh 0.000 3.116 1.104", "Rh 0.000 0.000 3.312", "Rh 0.000 0.000 -3.312", "Rh -1.347 3.880 -1.100", "Rh 1.347 -3.880 1.099", "Rh 2.687 -3.107 -1.100", "Rh -2.687 3.107 1.099", "Rh 1.343 2.330 3.301", "Rh 1.346 2.328 -3.301", "Rh 2.689 -0.002 3.301", "Rh 2.689 0.002 -3.301", "Rh -1.346 -2.328 3.301", "Rh -1.343 -2.330 -3.301", "Rh 1.346 -2.328 3.301", "Rh 1.343 -2.330 -3.301", "Rh -2.689 -0.002 3.301", "Rh -2.689 0.002 -3.301", "Rh -1.343 2.330 3.301"]}, "run_times": ["r²SCAN relaxation of the perfect crystal, in the DFT code (1 atoms): 13 s on 8 vCPUs (AMD EPYC).", "r²SCAN relaxation of a fault, with single points of it and of the perfect crystal, in the DFT code (16 atoms): 461 s on 16 vCPUs (AMD EPYC).", "a search of a guest's sites and forms on the learned potential PET-MAD (192 atoms): 44 s on 16 vCPUs (AMD EPYC).", "r²SCAN runs of the wide cell without a guest, in the DFT code, 2 runs (192 atoms): 119 to 958 s each on 16 vCPUs (AMD EPYC).", "r²SCAN relaxation and single point of a guest at one site, in the DFT code, 6 runs (193 atoms): 2,079 to 4,344 s each on 32 vCPUs (AMD EPYC, Intel Xeon).", "PBEsol search for the perfect crystal's volume, in the DFT code (1 atoms): 7 s on 8 vCPUs (AMD EPYC).", "PBEsol single points on r²SCAN's structures, in the DFT code, 2 runs (193 atoms): 1,842 to 1,848 s each on 32 vCPUs (AMD EPYC, Intel Xeon).", "RPBE search for the perfect crystal's volume, in the DFT code (1 atoms): 8 s on 8 vCPUs (AMD EPYC).", "RPBE single points on r²SCAN's structures, in the DFT code, 2 runs (193 atoms): 2,494 to 3,533 s each on 32 vCPUs (AMD EPYC 9755, Intel Xeon)."]}